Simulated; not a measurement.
{"formula": "Ba7Ag(BO3)6", "space_group": "P-1", "property": "orbital make-up of the electronic states", "method": {"name": "r²SCAN, with Löwdin's projections of the states", "program": "our DFT code", "known_error": "In our tests on 61 crystals, our DFT code and VASP agreed within 0.05 eV on a centre and 1 point on a share nine times in ten, but another choice of orbitals often changes a share by 10 to 60% of itself, and typically moves a centre by 0.1 eV, or by 0.3 for an early metal's d and 0.7 for a metal's p."}, "notes": ["Our DFT code projects the states on free atoms' orbitals, made orthogonal by Löwdin's method, and our own script averages over energy, so counts and shares are approximate.", "A shell's centre is the mean energy of the middle 80% of its filled states, over all its element's atoms, and its marks are the means around their 10% and 90% points. Its count includes its share of the bonds, so a formally empty shell has one too.", "What a shell has below the lowest energy that is counted, as in the 2s bands of N, O and F, is left out, so its count can be short.", "Energies are from the valence-band top, and states are counted down to −12 eV, or −17 for Ba 5p. A shell may have gaps between its marks, so its centre is a mean and needn't be a level. Weight in a distant band can pull a mark far out, and the centre too.", "The shares of the highest filled and the lowest empty state are means over any states that are degenerate with them. Those within 0.3 eV can differ, since a flatter band nearby can outweigh that state.", "The rest of the states lies in shells that aren't named, such as most elements' outer s, or in no orbital, as between the atoms. Most metals' empty p shells aren't projected on, so their neighbours' counts and shares take in part of that weight.", "The empty d shell of Ba is projected on for the shares, and not for the counts.", "The d shell of Ba is wide enough to take in part of the neighbours' states, so its weight in the filled states can be too high.", "These states are calculated without spin–orbit coupling, which would split Ba 5p.", "The remaining notes are on the crystal's structure and ground state.", "r²SCAN can choose the wrong magnetic order, or give one to a crystal that really has none."], "caution": "The crystal's structure or ground state is in some doubt; see the notes after the results.", "structure": {"cell": {"a": 8.102, "b": 8.13, "c": 8.47, "alpha": 106.38, "beta": 105.25, "gamma": 105.46}, "sites": [["Ag", "1a", 0, 0, 0], ["Ba", "1h", 0.5, 0.5, 0.5], ["Ba", "2i", 0.1569, 0.7754, 0.6682], ["Ba", "2i", 0.2338, 0.3409, 0.8431], ["Ba", "2i", 0.3282, 0.8418, 0.2296], ["B", "2i", 0.1198, 0.4371, 0.1904], ["B", "2i", 0.1933, 0.1127, 0.4607], ["B", "2i", 0.4373, 0.1906, 0.1085], ["O", "2i", 0.0147, 0.7389, 0.9265], ["O", "2i", 0.0562, 0.5484, 0.2925], ["O", "2i", 0.0694, 0.9767, 0.3009], ["O", "2i", 0.1942, 0.2885, 0.5082], ["O", "2i", 0.258, 0.0793, 0.9816], ["O", "2i", 0.2933, 0.4922, 0.19], ["O", "2i", 0.3107, 0.0626, 0.5702], ["O", "2i", 0.4476, 0.7167, 0.9565], ["O", "2i", 0.4905, 0.1916, 0.275]], "relaxed_in": "r²SCAN", "starting_structure": "a guess, made by putting other elements into another crystal's structure, and relaxing or resizing it with learned potentials"}, "values": {"filled_shells": {"Ag 4d": {"electrons_per_atom": 9.2, "centre_eV": -4.08, "lower_mark_eV": -6.4, "upper_mark_eV": -1.9}, "Ba 5p": {"electrons_per_atom": 5.9, "centre_eV": -10.61, "lower_mark_eV": -10.9, "upper_mark_eV": -9.3}, "B 2p": {"electrons_per_atom": 1.1, "centre_eV": -4.0, "lower_mark_eV": -6.2, "upper_mark_eV": -3.0}, "O 2p": {"electrons_per_atom": 5.1, "centre_eV": -2.52, "lower_mark_eV": -5.4, "upper_mark_eV": -0.7}}, "shares_within_0.3_eV_of_the_valence_band_top_percent": {"O 2p": 93, "Ba 5d": 3, "Ag 4d": 1, "the rest": 3}, "shares_within_0.3_eV_of_the_conduction_band_bottom_percent": {"O 2p": 85, "Ag 4d": 9, "Ba 5d": 3, "the rest": 2}, "shares_of_the_highest_filled_state_percent": {"O 2p": 95, "Ba 5d": 2, "the rest": 3}, "shares_of_the_lowest_empty_state_percent": {"O 2p": 84, "Ag 4d": 10, "Ba 5d": 3, "the rest": 2}, "other_spins_edge_below_the_valence_band_top_eV": 0.2, "other_spins_edge_above_the_conduction_band_bottom_eV": 0.52, "top_and_bottom_have_opposite_spins": false}, "ground_state": {"method": "r²SCAN", "program": "our DFT code", "energy_above_hull_meV_per_atom": 12, "magnetic_order": "ferromagnetic", "kind_of_order_is_decided_in_this_method": false}, "notes_on_the_results": {"notes": ["The highest energy at which Ba 5p holds most of the states is −10.14 eV, and the next band begins 3.15 eV above that.", "The remaining notes are on the crystal's structure and ground state.", "The crystal's relaxation began in space group R-3 with 32 atoms in the primitive cell, and didn't keep that symmetry.", "The magnetic order is undecided, since the lowest states are too close to rank with confidence.", "In r²SCAN, a gap as narrow as this crystal's is often half the real one, or less."]}, "run_times": {"this_property": ["Our DFT code, r²SCAN single point with density of states, 2 runs (32 atoms, 4×4×4 k-mesh, 8×8×8 k-mesh for the density of states, spin-polarised): 13 to 14 min each on 16 vCPUs (AMD EPYC).", "Of these, the runs added for the analysis of the shells (methods run: r²SCAN) used 3.8 vCPU-hours.", "Of these, the runs added for the analysis of the band edges (methods run: r²SCAN) used 3.5 vCPU-hours.", "A calculation may also rest on runs that weren't added for it."]}}